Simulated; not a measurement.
{"formula": "V2W3Mo4", "space_group": "P-3m1", "property": "plasma frequency and Fermi velocity", "method": {"name": "r²SCAN", "program": "The DFT code and BoltzTraP2 26.3.1", "known_error": "In our tests on 28 metals, its plasma frequencies missed the measured ones by 13% in the median and were mostly too high, most of all in the magnets Fe and FeSn, at 1.7 and 2.6 times the measured."}, "notes": ["BoltzTraP2 interpolated the bands from 10427 irreducible k-points. The sums over the Fermi surface are at 300 K, without spin–orbit coupling. The plasma frequency is Drude's, unscreened. All electrons are taken to have one mean free path λ, which isn't calculated. Correlations that make electrons heavier are left out."], "structure": {"cell": {"a": 4.408, "c": 8.125}, "sites": [["V", "2d", "1/3", "2/3", 0.2208], ["W", "1a", 0, 0, 0], ["W", "2d", "1/3", "2/3", 0.5581], ["Mo", "2c", 0, 0, 0.3328], ["Mo", "2d", "1/3", "2/3", 0.8891]], "relaxed_in": "r²SCAN", "starting_structure": "a guess, made by putting other elements into another crystal's structure, and relaxing or resizing it with learned potentials"}, "values": {"plasma_frequency_eV": 6.56, "rms_fermi_velocity_1e5_m_per_s": 7.5, "resistivity_times_mean_free_path_1e-16_ohm_m2": 9.03, "lowest_plasma_frequency_eV": 6.35, "highest_plasma_frequency_eV": 6.66, "resistivity_times_mean_free_path_along_best_axis_1e-16_ohm_m2": 8.94, "resistivity_times_mean_free_path_along_worst_axis_1e-16_ohm_m2": 9.21}, "ground_state": {"method": "r²SCAN", "program": "dft", "energy_above_hull_meV_per_atom": 0, "magnetic_order": "none"}, "notes_on_the_results": {"notes": ["The plasma frequency is 6.66 eV in the ab plane and 6.35 along c, with a root mean square of 6.56. On their own k-mesh, these sums have 0.44 states per eV and atom at the Fermi level.", "The resistivity times λ is 8.94 × 10⁻¹⁶ Ω m² in the ab plane and 9.21 along c, with a harmonic mean of 9.03."]}, "run_times": {"this_property": ["r²SCAN single point with band energies (9 atoms, 375 k-points, bands at 76 k-points): 17 s on 4 vCPUs (AMD EPYC).", "r²SCAN single point with band energies, 19 runs (9 atoms, 375 k-points): from 9 s (bands at 192 k-points) to 33 s (bands at 1,303 k-points) on 16 vCPUs, summing to 6.7 min.", "BoltzTraP2, band interpolation and Boltzmann transport, 4 runs (9 atoms): from 13 s (7 bands, 76 irreducible k-points) to 18 s (7 bands, 1,258 irreducible k-points) on 4 vCPUs (AMD EPYC), summing to 62 s.", "BoltzTraP2, band interpolation and Boltzmann transport, 2 runs (9 atoms, 7 bands): 59 s (3,645 irreducible k-points) and 6.5 min (10,427 irreducible k-points) on 32 vCPUs (AMD EPYC).", "Together these used 5.8 vCPU-hours."]}}